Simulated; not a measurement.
{"formula": "Al(TeO3)F", "space_group": "P2_1/c", "property": "effective masses", "method": {"name": "r²SCAN without spin–orbit coupling or phonons, as the bare bands' conductivity masses, averaged over each edge's carriers at 300 K", "program": "The DFT code and BoltzTraP2 26.3.1", "known_error": "In our tests against HSE06 with spin–orbit coupling, r²SCAN's mean masses were 8% off for the electrons of 12 semiconductors and 13% off for the holes of nine, which were mostly too light."}, "notes": ["A carrier's mass is the harmonic mean over directions.", "The distance to the next band is the least at one k-point, among the states within 0.1 eV of the edge.", "Spin–orbit coupling on its heavy atoms can change the masses markedly.", "Coordinates of k are in the reciprocal axes of the conventional cell.", "The remaining notes are on the crystal's structure and ground state.", "The gap in r²SCAN is typically 20 to 30% too narrow, by our tests.", "With spin–orbit coupling a gap in r²SCAN is usually too narrow, so it needn't be nearer the real one than the gap without."], "structure": {"cell": {"a": 5.051, "b": 4.874, "c": 12.365, "beta": 106.39}, "sites": [["Al", "4e", 0.1043, 0.2466, 0.0669], ["Te", "4e", 0.3225, 0.1925, 0.8316], ["O", "4e", 0.0752, 0.0758, 0.696], ["O", "4e", 0.1102, 0.0627, 0.9296], ["O", "4e", 0.4507, 0.1245, 0.1504], ["F", "4e", 0.226, 0.5596, 0.0105]], "relaxed_in": "r²SCAN", "starting_structure": "a guess, made by putting other elements into another crystal's structure, and relaxing or resizing it with learned potentials"}, "values": {"electron_mass_mₑ": 2.0, "electron_masses_by_direction_mₑ": {"at 14° from [10−1]": 1.2, "at 32° from [101]": 2.7, "along b": 2.8}, "electron_density_of_states_mass_mₑ": 5.1, "effective_density_of_conduction_states_at_300_K_per_cm3": 2.9e+20, "conduction_bottom_at": "near k = (0, 0.42, 0)", "distance_to_the_next_conduction_band_eV": 0.0, "hole_mass_mₑ": 1.8, "hole_masses_by_direction_mₑ": {"along b": 1.1, "at 25° from [10−1]": 1.9, "at 22° from [101]": 4.9}, "hole_density_of_states_mass_mₑ": 3.4, "effective_density_of_valence_states_at_300_K_per_cm3": 1.5e+20, "valence_top_at": "near k = (0, 0.42, 0)", "distance_to_the_next_valence_band_eV": 0.0}, "ground_state": {"method": "r²SCAN", "program": "dft", "energy_above_hull_meV_per_atom": 0, "magnetic_order": "none"}, "run_times": {"this_property": ["r²SCAN single point with band energies, 5 runs (24 atoms, 32 k-points): from 11 s (bands at 59 k-points) to 21 s (bands at 320 k-points) on 16 vCPUs (AMD EPYC), summing to 92 s.", "r²SCAN single point with band energies, 2 runs (24 atoms, 32 k-points): 12 s (bands at 2 k-points) and 13 s (bands at 5 k-points) on 4 vCPUs (AMD EPYC).", "BoltzTraP2, band interpolation and Boltzmann transport (24 atoms, 8 bands, 566 irreducible k-points): 34 s on 4 vCPUs (AMD EPYC).", "Together these used 28 vCPU-minutes."]}}